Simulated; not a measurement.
{"material": "F-43m SiC(111)B on Fm-3m Li₂O(111)", "family": "junctions of semiconductors and insulators", "design": {"substrate": "Li2O", "film": "SiC", "fit": 1}, "method": "One abrupt interface between two stoichiometric slabs in vacuum, at 0 K, with the film strained to the substrate. Indices are on the axes of each space group's standard setting. Each crystal was relaxed beforehand in r²SCAN+rVV10 in VASP. The learned potential PET-MAD ranked its faces and endings, and with D3 chose the arrangement, and but for magnetic metals and some other magnets set the film's thinning and inner displacements and each slab's far face, which DFT holds as they are. r²SCAN+rVV10 in our DFT code (PAW, 480 eV, dipole correction) relaxed up to 6 Å on each side of the interface, and the same atoms of each slab alone, for up to three pairs of endings. The values are those of the pair with the highest work of separation less the cost of its two cuts, which is the potential's less what the bare slabs gain in DFT. Band edges are those of the unstrained bulk crystals in HSE06, plus any spin–orbit shift from r²SCAN in VASP, lined up by the atoms' potentials in each slab's middle, and followed to the interface along any field there.", "check_against_measurements": {"summary": "The valence offsets were compared with published measurements on 103 pairs, whatever face was measured, and the conduction offsets on 40, many of them derived from measured gaps. They were 0.91 and 0.93 eV off (root mean square). Half of the valence offsets were within 0.38 eV, but 19 missed by over 1 eV, and the worst by 3.9 eV. Sorted afterwards, those with a face that is said to be made neutral by a partly filled plane, or with a warning of a field, did no better than predicting no change, and those with a gap of over 6 eV were about 1.2 eV off. The work and the dipole are unchecked. About a fifth of the library was added after this comparison: most of its magnets, ordered alloys and semimetals, every crystal of over 24 atoms, and those with Pr, Nd or a noble gas.", "properties": {"valence offset": {"bar": "missed, with a mean error in a change of 0.92 eV, against a bar of 0.35 and 1.76 for predicting no change", "least_change_taken_as_resolved": "0.95 eV"}, "conduction offset": {"bar": "missed, with a mean error in a change of 0.70 eV, against a bar of 0.35 and 1.42 for predicting no change", "least_change_taken_as_resolved": "0.95 eV"}}}, "known_limit": "Our DFT code often warns that a k-mesh, which is shifted off Γ, lacks the crystal's symmetry. For 107 bulk crystals with that warning, the HSE06 gaps were within 0.1 eV of VASP's. Its effect on the slabs is untested.", "warnings": ["Nothing tests how far the two crystals would react in time, or whether this interface could be grown. Other faces, endings or oxygen contents can give very different values."], "caution": "Some of these results are doubtful; see the notes after them.", "substrate": {"formula": "Li2O", "space_group": "Fm-3m", "lattice_lengths_A": [4.565, 4.565, 4.565], "face": "(111)", "cells_in_the_ending": 1, "outer_planes_before_relaxing": "Li, O at 0.7 Å, Li at 1.3 Å, Li at 2.6 Å", "on_the_relaxed_bare_face": "each element's outermost atom lies at a depth of 0.0 Å for Li and 0.6 Å for O", "hse06_gap_eV": 6.67, "r2scan_rvv10_gap_without_spin_orbit_coupling_eV": 5.72, "spin_orbit_coupling_included": false, "bare_ionisation_energy_eV": 4.97, "bare_electron_affinity_eV": -1.69}, "film": {"formula": "SiC", "space_group": "F-43m", "lattice_lengths_A": [4.35, 4.35, 4.35], "face": "(111)B", "cells_in_the_ending": 4, "outer_planes_before_relaxing": "Si, C₄ at 1.9 Å, Si₄ at 2.5 Å", "on_the_relaxed_bare_face": "each element's outermost atom lies at a depth of 0.0 Å for Si and 0.8 Å for C", "note": "The lattice lengths are the unstrained crystal's, and the bare levels the strained film's.", "hse06_gap_eV": 2.22, "r2scan_rvv10_gap_without_spin_orbit_coupling_eV": 1.68, "spin_orbit_coupling_included": false, "bare_ionisation_energy_eV": 6.4, "bare_electron_affinity_eV": 4.18}, "fit": "4 cells of SiC(111)B on 4 of Li₂O(111), with [01-1] along [10-1], in 36.1 Å² and 156 atoms; the film is strained by +4.9% and +4.9% in the plane and −1.0% along its normal", "values": {"valence_offset_eV": 1.33, "conduction_offset_eV": -3.12, "work_of_separation_J_per_m2": 2.06, "shortest_distance_across_A": 1.66, "interface_dipole_eV": 2.76, "alignment": "straddling (type I), with the lower conduction edge in SiC and the higher valence edge in SiC"}, "standard_errors": {"valence_offset_eV": 0.06, "conduction_offset_eV": 0.06, "interface_dipole_eV": 0.06}, "definitions": {"valence_offset_eV": "The film's valence edge less the substrate's.", "conduction_offset_eV": "The film's conduction edge less the substrate's.", "work_of_separation_J_per_m2": "The energy to part the interface into two relaxed slabs, with the film still strained.", "shortest_distance_across_A": "The shortest distance between an atom of the substrate and one of the film.", "interface_dipole_eV": "How far joining raises the film's levels against the substrate's, from where a common vacuum level puts them.", "standard_errors": "Rough allowances for tied endings, a field in a slab, charge in r²SCAN's bands or a semimetal's gap on the k-mesh. They aren't statistical, and leave out the method's own error."}, "search": ["the learned potential PET-MAD, with D3's dispersion, relaxed 32 placings of 2 pairs of endings, and has a work of separation of 2.29 J/m² for this one", "Li₂O ends, before relaxing and in one cell of its face, in Li, O at 0.7 Å, Li at 1.3 Å, Li at 2.6 Å", "SiC(111)B is made neutral by a partly filled outer plane, and ends, before relaxing and in 4 cells of its face, in Si, C₄ at 1.9 Å, Si₄ at 2.5 Å"], "other_endings": ["in the same DFT with SiC ending in C₃, Si₄ at 0.6 Å, C₄ at 2.5 Å, which ranks 1.49 J/m² behind: valence offset −0.83 eV, conduction offset −5.27 eV, dipole +2.00 eV and work of separation 0.70 J/m², with a bare ionisation energy of 7.80 eV for SiC and C–Li nearest across (its joined cell's furthest atom, of Si, moved 0.34 Å; less sure, for a field in a slab, charge in r²SCAN's own bands and states deep in a bare slab's gap)"], "bonding": "shortest distance across 1.66 Å (Si–O, the film's atom first); contacts within 1.17 times their covalent radii and 0.7 Å of both atoms' shortest: Si–O 2.8 per nm² at 1.66 Å, C–Li 11.1 per nm² at 2.16–2.25 Å", "structure": {"cell_A": [[6.455, 0.0, 0.0], [-3.228, 5.591, 0.0], [0.0, 0.0, 53.76]], "symbols": "Li O Li Li O Li Li O Li Li O Li Li O Li Li O Li Li O Li Li O Li Li O Li Li O Li Li O Li Li O Li Li O Li Li O Li Li O Li Li O Li Li O Li Li O Li Li O Li Li O Li Li O Li Li O Li Li O Li Li O Li Li O Li Li O Li Li O Li Li O Li Si Si Si C C C C Si Si Si Si C C C C Si Si Si Si C C C C Si Si Si Si C C C C Si Si Si Si C C C C Si Si Si Si C C C C Si Si Si Si C C C C Si Si Si Si C C C C Si Si Si Si C C C C Si", "substrate_atoms": 84, "positions_from_the_learned_potential_A": [[0.0, 1.86, 7.1], [-1.61, 2.79, 7.73], [1.62, 0.93, 8.39], [4.84, 2.79, 9.7], [1.62, 0.93, 10.36], [0.0, 1.86, 11.0], [1.61, 0.93, 12.31], [-0.0, 1.86, 12.97], [-1.61, 2.8, 13.63], [-0.0, 1.86, 14.95], [-1.61, 2.8, 15.6], [1.61, 0.93, 16.26], [-1.61, 2.8, 17.58], [1.61, 0.93, 18.24], [-0.0, 1.86, 18.9], [1.6, 0.94, 20.19], [-0.0, 1.86, 20.81], [4.84, 2.8, 21.5], [-0.0, 1.87, 22.68], [-0.0, 0.04, 23.42], [1.34, 1.09, 24.26], [-1.61, 4.66, 7.1], [-3.23, 5.59, 7.73], [0.0, 3.73, 8.39], [3.23, 5.59, 9.7], [0.0, 3.73, 10.36], [-1.61, 4.66, 11.0], [-0.0, 3.73, 12.31], [-1.61, 4.66, 12.97], [-3.23, 5.59, 13.63], [-1.61, 4.66, 14.95], [-3.23, 5.59, 15.6], [-0.0, 3.73, 16.26], [-3.23, 5.59, 17.58], [-0.0, 3.73, 18.24], [-1.61, 4.66, 18.9], [-0.0, 3.71, 20.19], [-1.6, 4.67, 20.88], [3.23, 5.59, 21.5], [-1.71, 4.61, 22.9], [-1.58, 2.78, 23.42], [-0.0, 3.41, 24.27], [3.23, 1.86, 7.1], [1.62, 2.79, 7.73], [4.85, 0.93, 8.39], [1.61, 2.79, 9.7], [4.85, 0.93, 10.36], [3.23, 1.86, 11.0], [4.84, 0.93, 12.31], [3.23, 1.86, 12.97], [1.61, 2.8, 13.63], [3.23, 1.86, 14.95], [1.61, 2.8, 15.6], [4.84, 0.93, 16.26], [1.61, 2.8, 17.58], [4.84, 0.93, 18.24], [3.23, 1.86, 18.9], [4.85, 0.94, 20.19], [3.23, 1.85, 20.88], [1.62, 2.8, 21.5], [3.23, 1.97, 22.9], [3.23, 0.0, 23.88], [5.12, 1.09, 24.27], [1.62, 4.66, 7.1], [0.0, 5.59, 7.73], [3.23, 3.73, 8.39], [0.0, 5.59, 9.7], [3.23, 3.73, 10.36], [1.61, 4.66, 11.0], [3.23, 3.73, 12.31], [1.61, 4.66, 12.97], [0.0, 5.59, 13.63], [1.61, 4.66, 14.95], [0.0, 5.59, 15.6], [3.23, 3.73, 16.26], [0.0, 5.59, 17.58], [3.23, 3.73, 18.24], [1.61, 4.66, 18.9], [3.23, 3.73, 20.21], [1.6, 4.67, 20.88], [3.23, 0.0, 21.42], [1.71, 4.61, 22.9], [1.58, 2.78, 23.42], [3.22, 3.72, 24.45], [3.23, 3.66, 46.66], [1.67, 0.97, 46.66], [4.78, 0.97, 46.66], [3.23, 0.12, 46.41], [4.75, 2.74, 46.41], [1.71, 2.74, 46.41], [0.0, 0.0, 46.44], [-1.61, 2.8, 44.54], [-0.0, 5.59, 44.54], [-0.0, 0.0, 44.45], [1.61, 2.8, 44.54], [1.61, 4.66, 43.93], [0.0, 1.87, 43.93], [3.23, 1.87, 43.89], [-1.62, 4.66, 43.93], [-0.0, 1.87, 42.03], [1.61, 4.66, 42.03], [-1.61, 4.66, 42.03], [3.23, 1.87, 42.03], [3.23, 3.73, 41.42], [1.61, 0.94, 41.42], [4.84, 0.94, 41.42], [-0.0, 3.73, 41.42], [1.61, 0.94, 39.54], [3.23, 3.73, 39.54], [-0.0, 3.73, 39.54], [4.84, 0.94, 39.54], [-1.62, 2.8, 38.94], [3.23, 0.0, 38.94], [-0.0, 0.0, 38.94], [1.61, 2.8, 38.94], [3.23, 0.0, 37.05], [-1.61, 2.8, 37.05], [1.61, 2.8, 37.05], [-0.0, 0.0, 37.05], [-0.0, 1.87, 36.45], [1.61, 4.66, 36.45], [-1.62, 4.66, 36.45], [3.23, 1.87, 36.45], [1.61, 4.66, 34.57], [-0.0, 1.87, 34.57], [3.23, 1.87, 34.57], [-1.61, 4.66, 34.57], [1.61, 0.94, 33.97], [3.23, 3.73, 33.97], [-0.0, 3.73, 33.97], [4.84, 0.94, 33.97], [3.23, 3.73, 32.08], [1.61, 0.94, 32.08], [4.84, 0.94, 32.08], [-0.0, 3.73, 32.08], [3.23, 0.0, 31.48], [-1.62, 2.8, 31.48], [1.61, 2.8, 31.48], [-0.0, 0.0, 31.48], [4.84, 2.8, 29.59], [3.23, 0.0, 29.61], [6.45, 0.0, 29.59], [1.61, 2.8, 29.59], [1.61, 4.67, 29.04], [-0.0, 1.87, 28.88], [3.23, 1.86, 29.04], [-1.61, 4.67, 29.04], [-0.0, 1.87, 26.89], [1.69, 4.62, 27.17], [-1.7, 4.62, 27.17], [3.22, 1.96, 27.17], [3.23, 3.73, 26.6], [1.74, 0.86, 26.46], [4.71, 0.86, 26.46], [-0.0, 3.88, 26.46], [3.23, 0.0, 25.52]], "relaxed_positions_A": [[0.0, 1.86, 7.1], [-1.61, 2.79, 7.73], [1.62, 0.93, 8.39], [4.84, 2.79, 9.7], [1.62, 0.93, 10.36], [0.0, 1.86, 11.0], [1.61, 0.93, 12.31], [0.0, 1.86, 12.97], [-1.61, 2.8, 13.63], [0.0, 1.86, 14.95], [-1.61, 2.8, 15.6], [1.61, 0.93, 16.26], [-1.61, 2.8, 17.58], [1.61, 0.93, 18.24], [0.0, 1.86, 18.9], [1.6, 0.94, 20.21], [-0.0, 1.86, 20.81], [4.83, 2.8, 21.53], [-0.0, 1.86, 22.71], [-0.0, 0.04, 23.44], [1.34, 1.09, 24.31], [-1.61, 4.66, 7.1], [-3.23, 5.59, 7.73], [0.0, 3.73, 8.39], [3.23, 5.59, 9.7], [0.0, 3.73, 10.36], [-1.61, 4.66, 11.0], [0.0, 3.73, 12.31], [-1.61, 4.66, 12.97], [-3.23, 5.59, 13.63], [-1.61, 4.66, 14.95], [-3.23, 5.59, 15.6], [0.0, 3.73, 16.26], [-3.23, 5.59, 17.58], [0.0, 3.73, 18.24], [-1.61, 4.66, 18.9], [-0.0, 3.71, 20.21], [-1.6, 4.67, 20.89], [3.23, 5.58, 21.53], [-1.7, 4.61, 22.95], [-1.58, 2.78, 23.44], [-0.0, 3.41, 24.31], [3.23, 1.86, 7.1], [1.62, 2.79, 7.73], [4.85, 0.93, 8.39], [1.61, 2.79, 9.7], [4.85, 0.93, 10.36], [3.23, 1.86, 11.0], [4.84, 0.93, 12.31], [3.23, 1.86, 12.97], [1.61, 2.8, 13.63], [3.23, 1.86, 14.95], [1.61, 2.8, 15.6], [4.84, 0.93, 16.26], [1.61, 2.8, 17.58], [4.84, 0.93, 18.24], [3.23, 1.86, 18.9], [4.86, 0.94, 20.21], [3.23, 1.85, 20.89], [1.62, 2.8, 21.53], [3.23, 1.96, 22.95], [3.23, 0.0, 23.93], [5.12, 1.09, 24.31], [1.62, 4.66, 7.1], [0.0, 5.59, 7.73], [3.23, 3.73, 8.39], [0.0, 5.59, 9.7], [3.23, 3.73, 10.36], [1.61, 4.66, 11.0], [3.23, 3.73, 12.31], [1.61, 4.66, 12.97], [0.0, 5.59, 13.63], [1.61, 4.66, 14.95], [0.0, 5.59, 15.6], [3.23, 3.73, 16.26], [0.0, 5.59, 17.58], [3.23, 3.73, 18.24], [1.61, 4.66, 18.9], [3.23, 3.73, 20.22], [1.6, 4.67, 20.89], [3.23, 0.0, 21.45], [1.7, 4.61, 22.95], [1.58, 2.78, 23.44], [3.23, 3.73, 24.51], [3.23, 3.66, 46.73], [1.67, 0.97, 46.73], [4.78, 0.97, 46.73], [3.23, 0.11, 46.48], [4.75, 2.74, 46.48], [1.71, 2.74, 46.48], [0.0, -0.0, 46.51], [-1.61, 2.8, 44.61], [-0.0, 5.59, 44.61], [-0.0, 0.0, 44.52], [1.61, 2.8, 44.61], [1.61, 4.66, 44.0], [0.0, 1.87, 44.0], [3.23, 1.87, 43.96], [-1.62, 4.66, 44.0], [-0.0, 1.87, 42.1], [1.61, 4.66, 42.1], [-1.61, 4.66, 42.1], [3.23, 1.87, 42.1], [3.23, 3.73, 41.49], [1.61, 0.93, 41.49], [4.84, 0.93, 41.49], [-0.0, 3.73, 41.49], [1.61, 0.93, 39.61], [3.23, 3.73, 39.61], [-0.0, 3.73, 39.61], [4.84, 0.93, 39.61], [-1.62, 2.8, 39.01], [3.23, 0.0, 39.01], [-0.0, 0.0, 39.01], [1.61, 2.8, 39.01], [3.23, 0.0, 37.12], [-1.61, 2.8, 37.12], [1.61, 2.8, 37.12], [-0.0, 0.0, 37.12], [-0.0, 1.87, 36.52], [1.61, 4.66, 36.52], [-1.62, 4.66, 36.52], [3.23, 1.87, 36.52], [1.61, 4.66, 34.64], [-0.0, 1.87, 34.64], [3.23, 1.87, 34.64], [-1.61, 4.66, 34.64], [1.61, 0.93, 34.04], [3.23, 3.73, 34.04], [-0.0, 3.73, 34.04], [4.84, 0.93, 34.04], [3.23, 3.73, 32.15], [1.61, 0.93, 32.15], [4.84, 0.93, 32.15], [-0.0, 3.73, 32.15], [3.23, 0.0, 31.55], [-1.62, 2.8, 31.55], [1.61, 2.8, 31.55], [-0.0, 0.0, 31.55], [4.84, 2.8, 29.65], [3.23, 0.0, 29.68], [6.45, 0.0, 29.65], [1.61, 2.8, 29.65], [1.61, 4.66, 29.1], [-0.0, 1.87, 28.94], [3.23, 1.86, 29.1], [-1.61, 4.66, 29.1], [-0.0, 1.87, 26.97], [1.69, 4.61, 27.23], [-1.7, 4.61, 27.23], [3.23, 1.96, 27.23], [3.23, 3.73, 26.66], [1.74, 0.86, 26.51], [4.71, 0.86, 26.51], [-0.0, 3.88, 26.51], [3.23, 0.0, 25.59]], "largest_force_eV_per_A": 0.034}, "notes_on_the_results": {"warnings": ["The slab of SiC carries a field, by which its levels are put 0.38 eV higher at the interface than in its middle. The values are less sure for that.", "Alone, the slab of SiC has states deep in its gap, as a face that isn't fully reconstructed does. Its bare levels, the dipole and the work may therefore be far from a real surface's, and so may the line-up where the crystals hardly bond.", "The joined cell has rearranged, moving an atom of Si in SiC by 2.1 Å, and another search could end elsewhere.", "Alone, the slab of SiC has rearranged, moving an atom of Si by 2.1 Å, much as in the joined cell. Its bare levels are that slab's, and the work is measured against it."]}, "run_times": ["structure search with the learned potential PET-MAD and D3 (156 atoms): 643 s on 16 vCPUs (Intel Xeon).", "r²SCAN+rVV10 potentials and edges of a bulk crystal in our DFT code, 2 runs (2 to 3 atoms): 4 to 6 s each on 16 vCPUs (AMD EPYC, Intel Xeon).", "HSE06 band edges of a bulk crystal in our DFT code, 2 runs (2 to 3 atoms): 4 to 8 s each on 16 vCPUs (AMD EPYC, Intel Xeon).", "r²SCAN+rVV10 relaxation of a slab in our DFT code, 5 runs (72 to 156 atoms): 50 to 818 s each on 16 vCPUs (AMD EPYC, Intel Xeon).", "r²SCAN+rVV10 single point of a slab in our DFT code, 5 runs (72 to 156 atoms): 13 to 338 s each on 16 vCPUs (AMD EPYC, Intel Xeon)."]}